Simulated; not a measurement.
{"series": "Wet etching by HF₂⁻, with 2 further water molecules: Si–SiH₃, with H or OH on the centre", "what_changes": "the number of OH groups on the centre", "about": "These values are gathered from the members' own records, and the series may have further members that aren't given here. A pair of members is compared in the methods that have both. The methods disagree on it if two put it in opposite orders, each by more than any stated margin, and it's otherwise too close to tell if one is within that margin. Signs are counted likewise. A percentage is null where the mean size is within the margin. Agreement between methods doesn't show that they're right.", "quantities": [{"quantity": "the free-energy barrier at 25 °C, in kJ/mol, as the largest rise from the separate reactants, their complex or an intermediate", "methods_and_checks": ["Each cluster is a free molecule, whose name gives the bond that breaks after a dash, or as atoms 1 and 2 of its SMILES, and one step's rate isn't a film's etch rate. The functionals' values are def2-TZVPD single points by PySCF 2.15.1, in SMD water unless another continuum is named, on B3LYP-D4's structures, which a learned potential proposed, and with B3LYP-D4's vibrations. Any CCSD(T) is Psi4 1.11's DLPNO, with MP2's correction to the basis limit and ωB97M-V's solvation. The separate reactants are the cluster alone, and the etchant with its waters, each at 1 mol/L but for water, which is pure. Every method's barrier is along the path whose top is the lowest found by ωB97M-V, though it may start from a minimum beside that path, and every method's highest free energy is on that same path, which needn't be the lowest by the other methods. These calculations missed their check against measurements. ωB97M-V's barriers are 13 kJ/mol (17%) off on average for molecules in water, and order 49 of 53 clearly different pairs rightly, but its differences are about as far off as the measured ones are large. Against films' etch rates it's 27 kJ/mol (30%) off for Si, Ge and their compounds, and 44 (54%) too low for metals' oxides. It orders only 24 of 35 clear pairs of films rightly, and wrongly makes nitride faster than silica in dilute HF, and Ge slower than Si in H₂O₂."], "members": [{"member": "SiH₃–SiH₃", "note": "Associative.", "ωB97M-V": 101.7, "PBE0-D3(BJ)": 110.9, "LC-ωPBE-D3(BJ)": 125.3, "CCSD(T)": 118.5, "ωB97M-V in C-PCM": 102.4}, {"member": "Si(OH)₃–SiH₃", "note": "Associative.", "ωB97M-V": 58.7, "PBE0-D3(BJ)": 63.2, "r²SCAN-D4": 58.7, "LC-ωPBE-D3(BJ)": 84.3, "CCSD(T)": 63.4, "ωB97M-V in C-PCM": 51.8}]}, {"quantity": "the path's highest free energy above the separate reactants at 25 °C, in kJ/mol", "methods_and_checks": ["Each cluster is a free molecule, whose name gives the bond that breaks after a dash, or as atoms 1 and 2 of its SMILES, and one step's rate isn't a film's etch rate. The functionals' values are def2-TZVPD single points by PySCF 2.15.1, in SMD water unless another continuum is named, on B3LYP-D4's structures, which a learned potential proposed, and with B3LYP-D4's vibrations. Any CCSD(T) is Psi4 1.11's DLPNO, with MP2's correction to the basis limit and ωB97M-V's solvation. The separate reactants are the cluster alone, and the etchant with its waters, each at 1 mol/L but for water, which is pure. Every method's barrier is along the path whose top is the lowest found by ωB97M-V, though it may start from a minimum beside that path, and every method's highest free energy is on that same path, which needn't be the lowest by the other methods. These calculations missed their check against measurements. ωB97M-V's barriers are 13 kJ/mol (17%) off on average for molecules in water, and order 49 of 53 clearly different pairs rightly, but its differences are about as far off as the measured ones are large. Against films' etch rates it's 27 kJ/mol (30%) off for Si, Ge and their compounds, and 44 (54%) too low for metals' oxides. It orders only 24 of 35 clear pairs of films rightly, and wrongly makes nitride faster than silica in dilute HF, and Ge slower than Si in H₂O₂."], "members": [{"member": "SiH₃–SiH₃", "ωB97M-V": 101.7, "PBE0-D3(BJ)": 110.9, "LC-ωPBE-D3(BJ)": 125.3, "CCSD(T)": 118.5, "ωB97M-V in C-PCM": 102.4}, {"member": "Si(OH)₃–SiH₃", "ωB97M-V": 58.7, "PBE0-D3(BJ)": 63.2, "r²SCAN-D4": 58.7, "LC-ωPBE-D3(BJ)": 84.3, "CCSD(T)": 63.4, "ωB97M-V in C-PCM": 51.8}]}]}